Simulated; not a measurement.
{"property": "ideal biaxial strength", "host": "Al3Sc", "host_structure": "L1₂", "load": "biaxial tension in (1 1 0)", "series": ["Ideal strengths of L1₂ Al3Sc", "The ideal strength of L1₂ crystals in biaxial tension in (1 1 0)"], "definition": "The crystal is stretched equally along x and y, in (1 1 0), as in a strained film. It is free along the normal, and its atoms relax. The stress is the mean of xx and yy. The x axis is along [0 0 1]. The ideal strength is the first peak of the true stress against the engineering strain, along a path that keeps the cell's periodicity and the symmetry that the load leaves. It is an upper bound for a crystal with no defects, and real ones usually fail far below it.", "method": "r²SCAN, PBEsol and RPBE each relaxed the crystal and followed its own path, in VASP 6.6.1 (a patched build), in a cell of 4 atoms with 2,662 k-points and Methfessel–Paxton smearing of 0.2 eV. All values are from plane waves to 600 eV and the PAW datasets Al and Sc_sv_GW. Stresses were corrected for the basis's Pulay stress. An optimiser of ours relaxed whatever the load's symmetry leaves free, until what was left should change the stress by about 1% or 0.02 GPa, though a point, even the peak, can be some 6% high where the crystal is about to give way. The highest point was then nudged, within that symmetry, and relaxed again more tightly. A fall of under 2% or 0.12 GPa isn't counted as a peak. The peak is the highest calculated point, so its strain can be off by half a step, and its stress can be about 2% low. The runs had no spin, and at the highest stress a start from parallel moments found no lower state. r²SCAN's path was tested near its highest stress, and further back if it was unstable there. The test took the phonons by finite displacements (Phonopy), at the 8 wavevectors of a supercell of 32 atoms with 108 k-points, and long waves in every direction from the elastic constants under that stress. It misses instabilities at other wavevectors, and any that has healed by that strain. Wavevectors are in the conventional cell's reciprocal vectors. A long wave's stiffness isn't given where a phonon at Γ is imaginary. There is no spin–orbit coupling, zero-point motion or temperature.", "known_errors": "Values of this sort haven't been checked against measurements. In a sample of cases, a finer k-mesh with less smearing moved most peaks by under 1%, but several metals' by up to 7%. Where a curve pauses, the mesh can also decide whether that pause counts as the first peak, and so change the value severalfold. Single points in a second code, our DFT code, on the same structures gave most peak stresses within 2%, and all over 1 GPa within 6%. A metal's first slope is less certain than its peak. ", "peak_stress_GPa": {"r2SCAN": 15.8, "PBEsol": 15.7, "RPBE": 13.7}, "agreement": "The methods span 2.1 GPa, or 14% of their mean size.", "strain_at_the_peak_percent": {"r2SCAN": 18.0, "PBEsol": 20.0, "RPBE": 20.0}, "how_the_path_ends": {"r2SCAN, PBEsol and RPBE": "The stress passes through a smooth peak."}, "earlier_instability": "In r²SCAN the path becomes unstable at about 12.4% strain and 14.6 GPa, which is 92% of its highest stress, by a soft phonon at q = (0.5, 0.5, 0.5). Beyond that the crystal would leave this path. It may fail there, or turn into a less symmetric form that carries more, which wasn't followed.", "peak_stress_over_modulus_under_this_load_r2SCAN": 0.068, "unstrained_crystal": {"space_group": "Pm-3m (221)", "conventional_cell_to_which_the_indices_refer": {"r2SCAN": {"a_ang": 4.083}, "PBEsol": {"a_ang": 4.073}, "RPBE": {"a_ang": 4.136}}, "modulus_under_this_load_from_the_elastic_constants_r2SCAN_GPa": 233, "the_same_from_a_parabola_through_the_path's_first_three_points_r2SCAN_GPa": 235, "structure_r2SCAN": {"cell_ang": [[0.0, 2.887, 2.887], [0.0, -2.887, 2.887], [4.083, 0.0, 0.0]], "atoms_ang": ["Al 2.041 -1.443 1.443", "Al 2.041 1.443 1.443", "Al 0.000 0.000 2.887", "Sc 0.000 0.000 0.000"]}}, "path_r2SCAN": {"columns": ["strain_percent", "stress_GPa", "energy_meV_per_atom", "volume_change_percent", "strain_along_z_percent", "the_Al–Al_bond_that_stretches_most_ang"], "rows": ["0.0 | 0.0 | 0.0 | 0.0 | 0.0 | 2.887", "0.8 | 1.8 | 1.5 | 1.3 | -0.3 | 2.91", "2.0 | 4.2 | 9.4 | 3.3 | -0.7 | 2.945", "4.0 | 7.52 | 35.0 | 6.7 | -1.3 | 3.002", "6.0 | 10.3 | 74.3 | 10.3 | -1.8 | 3.06", "8.0 | 12.3 | 124.9 | 14.0 | -2.3 | 3.118", "10.0 | 13.6 | 183.8 | 17.6 | -2.8 | 3.176", "12.0 | 14.5 | 248.2 | 21.3 | -3.3 | 3.233", "14.0 | 15.2 | 317.3 | 25.2 | -3.6 | 3.291", "16.0 | 15.7 | 390.1 | 29.2 | -4.0 | 3.349", "18.0 | 15.8 | 465.4 | 33.3 | -4.3 | 3.407", "20.0 | 15.8 | 541.9 | 37.3 | -4.6 | 3.464", "22.0 | 15.6 | 618.8 | 41.5 | -5.0 | 3.522", "24.0 | 15.4 | 695.6 | 45.7 | -5.3 | 3.58"]}, "tests_of_stability_r2SCAN": {"columns": ["strain_percent", "lowest_phonon", "stiffness_of_the_softest_long_wave_GPa"], "rows": ["8.0 | 3.13 THz at q = (0.5, 0.5, 0.5) | 37.3", "12.0 | 0.96 THz at q = (0.5, 0.5, 0.5) | 15.9", "14.0 | 1.90i THz at q = (0.5, 0.5, 0.5) | –"]}, "path_PBEsol_strain_percent_and_stress_GPa": "0.0 -0.02; 0.8 1.7; 2.0 3.99; 4.0 7.17; 6.0 9.82; 8.0 11.8; 10.0 13.1; 12.0 14.0; 14.0 14.8; 16.0 15.4; 18.0 15.7; 20.0 15.7; 22.0 15.6; 24.0 15.5; 26.0 15.3", "path_RPBE_strain_percent_and_stress_GPa": "0.0 0.0; 0.8 1.53; 2.0 3.55; 4.0 6.36; 6.0 8.66; 8.0 10.3; 10.0 11.4; 12.0 12.3; 14.0 13.0; 16.0 13.5; 18.0 13.7; 20.0 13.7; 22.0 13.6; 24.0 13.5; 26.0 13.3", "at_the_highest_stress_r2SCAN": {"space_group": "Cmmm (65)", "stresses_xx_yy_zz_yz_xz_xy_GPa_tension_positive": [17.7, 14.0, 0.0, 0.0, 0.0, 0.0], "bonds_in_the_cell_with_their_lengths_unstrained_and_here_ang": ["2 Al–Al: 2.89 to 3.41", "2 Al–Sc: 2.89 to 3.41", "8 Al–Al: 2.89 to 3.26", "8 Al–Sc: 2.89 to 3.26", "2 Al–Al: 2.89 to 2.76", "2 Al–Sc: 2.89 to 2.76"], "structure": {"cell_ang": [[0.0, 3.407, 2.763], [0.0, -3.407, 2.763], [4.818, 0.0, 0.0]], "atoms_ang": ["Al 2.409 -1.703 1.382", "Al 2.409 1.703 1.382", "Al 0.000 0.000 2.763", "Sc 0.000 0.000 0.000"]}}, "run_times": ["r²SCAN relaxation of the crystal, in VASP (4 atoms): 341 s on 16 vCPUs (AMD EPYC).", "r²SCAN relaxations along the path, in VASP, 2 runs (4 atoms): 616 to 1,286 s each on 16 vCPUs (AMD EPYC, Intel Xeon).", "r²SCAN single point at the peak, and a trial of moments, in VASP (4 atoms): 716 s on 16 vCPUs (AMD EPYC).", "r²SCAN phonons and stiffness of the unstrained crystal, in VASP (32 atoms): 1,133 s on 32 vCPUs (AMD EPYC).", "r²SCAN phonons and stiffness of the strained crystal, in VASP, 3 runs (32 atoms): 2,413 to 3,426 s each on 32 vCPUs (AMD EPYC, Intel Xeon).", "PBEsol relaxation of the crystal, in VASP (4 atoms): 27 s on 16 vCPUs (AMD EPYC).", "PBEsol relaxations along the path, in VASP (4 atoms): 747 s on 16 vCPUs (Intel Xeon).", "RPBE relaxation of the crystal, in VASP (4 atoms): 42 s on 16 vCPUs (Intel Xeon).", "RPBE relaxations along the path, in VASP (4 atoms): 790 s on 16 vCPUs (AMD EPYC)."]}